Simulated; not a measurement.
{"formula": "AcCmV2O8", "space_group": "I-4m2", "property": "effective masses", "method": {"name": "r²SCAN without spin–orbit coupling or phonons, as the bare bands' conductivity masses, averaged over each edge's carriers at 300 K", "program": "The DFT code and BoltzTraP2 26.3.1"}, "notes": ["A carrier's mass is the harmonic mean over directions.", "The distance to the next band is the least at one k-point, among the states within 0.1 eV of the edge.", "A density-of-states mass is that of one band with both spins which would hold as many carriers.", "The moments are held in their order, which a real crystal may have lost at 300 K. Another order, even of nearly the same energy, can halve or double a heavy mass.", "In reality an actinide's 5f bands are much changed by spin–orbit coupling and by correlation, which are left out, so the figures for any edge that is made of them are only a rough guide.", "The remaining notes are on the crystal's structure and ground state.", "Nearly all the compounds of Cm from which the hull is built are copies of like elements' compounds, so a missing competing phase is likelier than usual.", "The gap in r²SCAN is typically 20 to 30% too narrow, by our tests.", "With spin–orbit coupling a gap in r²SCAN is usually too narrow, so it needn't be nearer the real one than the gap without.", "r²SCAN can choose the wrong magnetic order, or give one to a crystal that really has none."], "caution": "Some of these results are doubtful; see the notes after them.", "values": {"electron_mass_mₑ": 1.2, "electron_masses_by_direction_mₑ": {"in the ab plane": 1.3, "along c": 1.0}, "electron_density_of_states_mass_mₑ": 0.74, "effective_density_of_conduction_states_at_300_K_per_cm3": 1.6e+19, "conduction_bottom_at": "Γ", "distance_to_the_next_conduction_band_of_its_spin_eV": 0.55, "distance_to_the_conduction_bottom_of_the_other_spin_eV": 0.1, "hole_mass_mₑ": 5.6, "hole_masses_by_direction_mₑ": {"in the ab plane": 6.9, "along c": 4.1}, "hole_density_of_states_mass_mₑ": 5.0, "effective_density_of_valence_states_at_300_K_per_cm3": 2.8e+20, "valence_top_at": "Γ", "distance_to_the_next_valence_band_of_its_spin_eV": 0.0, "distance_to_the_valence_top_of_the_other_spin_eV": 0.49}, "structure": {"cell": {"a": 7.476, "c": 6.564}, "sites": [["Ac", "2a", 0, 0, 0], ["Cm", "2c", 0, 0.5, 0.25], ["V", "2b", 0, 0, 0.5], ["V", "2d", 0, 0.5, 0.75], ["O", "8i", 0.1816, 0, 0.6601], ["O", "8i", 0.3272, 0, 0.0794]], "relaxed_in": "r²SCAN", "starting_structure": "a guess, made by putting other elements into another crystal's structure, with its cell estimated from like compounds, by learned potentials and a fit to DFT's volumes"}, "ground_state": {"method": "r²SCAN", "program": "dft", "energy_above_hull_meV_per_atom": 19, "magnetic_order": "ferromagnetic", "kind_of_order_is_decided_in_this_method": false}, "notes_on_the_results": {"notes": ["Two bands of one spin meet at the valence top, to within 5 meV.", "The remaining notes are on the crystal's structure and ground state.", "The magnetic order is undecided, since the lowest states are too close to rank with confidence.", "The gap depends on the order: in r²SCAN and on the same k-points, another state, with opposed spins and no net moment, has a gap that is 0.17 eV wider."], "on_the_method": {"known_error": "We have no test on magnets or on bands as narrow as its holes', whose masses depend strongly on the functional, and whose real carriers often hop as small polarons."}}, "run_times": {"this_property": ["r²SCAN single point with band energies, 5 runs (12 atoms, 256 k-points, spin-polarised): from 33 s (bands at 40 k-points) to 85 s (bands at 320 k-points) on 16 vCPUs (Intel Xeon), summing to 5.2 min.", "BoltzTraP2, band interpolation and Boltzmann transport (12 atoms, 10 bands, 156 irreducible k-points): 5 s on 4 vCPUs (AMD EPYC).", "Together these used 84 vCPU-minutes."]}}